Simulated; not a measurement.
{"reaction": "MoO3 + CO → MoO2 + CO2", "what": "Abstraction in the gas: CO takes O from Mo.", "about": "One reaction of two uncharged molecules in the gas. The first is a precursor for atomic layer or chemical vapour deposition, a fragment of one or the product of its earlier exchanges, and the other a co-reactant, etchant, by-product or radical that it may meet. Such reactions run where doses overlap, and are only analogues of those on a surface. The reaction was listed by rule, so the same pair may react faster in another way, and its molecules may never have been made. Each is taken as a monomer, though some, such as BH3 and many of Al's, dimerise. Formulas show which atoms are joined, and no multiple bonds.", "method": {"program": "PySCF 2.15.1, in Gaussian basis sets with density fitting. Elements beyond Kr have scalar-relativistic core potentials, and lighter ones no relativity.", "search": "The learned potential OrbMol-v2 searched each molecule's shapes, conformers and spins. It sought the path from random guesses with the bonds half made, and by drawing the free molecules together, and followed each saddle down on both sides. Isomers of one complex are taken to interconvert freely.", "structures": "The lowest few forms of each molecule and the lowest path's saddles were relaxed in ωB97X-D3(BJ), in def2-TZVP with def2-SVP on C and H. So were that path's intermediates, and the reactants' complex and the deepest one where the potential binds them by over 34 kJ/mol, in one whole spin. That functional also gave the harmonic vibrations (by finite differences), the dipoles, the Mayer bond orders and the Hirshfeld charges, whose free atoms are spherical, spin-restricted Hartree–Fock ones.", "energies": "Single points on those structures in def2-TZVPD, with no counterpoise correction. ωB97M-V is the main method, and each molecule has the spin that is lowest in it. Open shells are unrestricted, and so is a singlet saddle, pair's complex or molecule with a partly filled d shell, where ωB97X-D3(BJ) finds that lower. Those states were tested for stability only in that functional, from which the others start. The d⁰ molecules of Cr, Ru and Os were tested too, unless a doubt says otherwise, but are taken as open shells only where all four functionals prefer that by 8 kJ/mol or more, since exact exchange favours it. Other singlet molecules are restricted and untested. r²SCAN has no exact exchange, and usually puts barriers too low. Spin–orbit coupling is left out, but for the levels of free O, OH and halogen atoms, which are from separate first-order PBE0 runs in our DFT code.", "CCSD(T)": "On restricted Hartree–Fock orbitals with a frozen core, in def2-TZVPP, plus MP2's change on going to def2-QZVPP. It isn't extrapolated to a complete basis. Transition metals' outer s and p shells, and the d shells of Ga to Br and In to I, are correlated in these valence bases with no counterpoise correction, which overbinds their saddles and complexes (by up to 26 kJ/mol, or 39%, in a few tests in MP2).", "thermal_terms": "Ideal gases at 1 bar, of rigid rotors with unscaled harmonic vibrations, each in one conformer. The entropy of modes under about 100 cm⁻¹ is damped by Grimme's formula. All the methods share these terms.", "rates": "Transition-state theory from the free reactants over each saddle, with Eckart's tunnelling. That is in series with their meeting, as hard spheres 5 Å across, and with the products' parting, by detailed balance with such a meeting (or for a single product, with its falling apart at kT/h). They're forward rates, in the limit of high pressure, with any complex in a steady state. An error of 10 kJ/mol changes one eightfold at 300 °C. The shared entropies' error can be tenfold too, and isn't in the spread."}, "known_errors": ["Against measurements on small molecules, ωB97M-V missed three of our five marks. Its reaction enthalpies are off by 7 kJ/mol on average (8%) in 27 cases with no transition metal, which passed, and by 20 (24%) in 14 with one, which missed. Its 16 rates of abstraction are off threefold on average, which passed. Its 12 other rates are off twentyfold, and their changes between like cases by 106%, which missed. The worst are its only two of transition metals: Ti(NMe2)4 with NH3 is ten million times too slow, for no known reason, and Fe(CO)4 with H2, which changes spin, 20,000 times too fast. Its 20 activation energies are off by 7 kJ/mol (42%), which missed. In that order CCSD(T), which lacks that Ti case, is off by 6%, 16%, elevenfold, eightfold and 21%. Four more cases have no calculated rate. Nearly all the rates are of silanes and germanes, and none is of Mo, W, Ru, Rh or Ir, nor of an exchange between centres, a silylation, an addition to an oxo or a transfer of O.", "In 47 random cases with a rate, most of them small, a separate search from other random starts gave one over ten times higher in 1 (2%), by 300,000 times, and over ten times lower in 2.", "DFT refines only the potential's lowest saddle for a stage, unless that fails. "], "molecules": {"MoO3": {"spin": "singlet", "reacting_bonds": ["Mo–O 1.69 Å, order 1.84"], "charges_e": ["Mo +1.13"], "dipole_D": 4.82, "symmetry_number": 3}, "CO": {"spin": "singlet", "dipole_D": 0.09, "symmetry_number": 1}, "MoO2": {"spin": "triplet", "other_spins_over_it_kJ_mol": {"singlet, as one determinant that mixes spins (⟨S²⟩ is 0.98 in ωB97M-V), so the pure spin's gap can be twice this": {"ωB97M-V": 23.1, "PW6B95-D3(BJ)": 22.8, "PBE0-D3(BJ)": 24.7, "r²SCAN-D4": 21.7}}, "charges_e": ["Mo +0.78"], "dipole_D": 4.92, "symmetry_number": 2}, "CO2": {"spin": "singlet", "reacting_bonds": ["C–O 1.16 Å, order 2.11"], "charges_e": ["C +0.35"], "dipole_D": 0.0, "symmetry_number": 2}}, "reaction_enthalpy_at_298_K_kJ_mol": {"ωB97M-V": 22.5, "PW6B95-D3(BJ)": 14.6, "PBE0-D3(BJ)": -2.6, "r²SCAN-D4": 20.3, "CCSD(T)": 53.6, "range": "56.2 kJ/mol, 247% of their mean size", "signs": "differ"}, "of_which_zero_point_kJ_mol": 7.2, "reaction_entropy_at_298_K_J_mol_K": 8.0, "ωB97M-V_reaction_free_energy_at_1_bar_kJ_mol": {"100 °C": 19.6, "200 °C": 19.0, "300 °C": 18.5, "400 °C": 18.1}, "paths": [{"whole_spin": "singlet", "tries": 120, "path": "The lowest found. A lower one may exist.", "stages": [{"saddle_between": "the reactants' complex and an intermediate with both the old and the new bonds, by descents in DFT", "imaginary_mode_cm-1": "440i", "enthalpy_over_the_free_reactants_at_298_K_kJ_mol": {"ωB97M-V": -44.8, "PW6B95-D3(BJ)": -53.6, "PBE0-D3(BJ)": -69.1, "r²SCAN-D4": -71.4, "CCSD(T)": -40.6, "range": "30.8 kJ/mol, 55% of their mean size", "signs": "agree"}, "of_which_zero_point_kJ_mol": 6.6, "entropy_at_298_K_J_mol_K": -147.9, "parting": ["Mo–O 1.82 Å, order 1.18"], "forming": ["C–O 1.64 Å, order 0.50"], "other_bonds_between_the_two": ["Mo–C 2.08 Å, order 0.69"], "charge_on_the_first_reactants_atoms_e": -0.01, "structure_Å": "Mo 0.00 0.00 0.00; O -0.87 -0.97 -1.05; O 0.85 1.49 -0.63; O 0.63 -0.83 1.31; C -0.48 2.02 0.18; O -0.76 3.13 0.29"}], "lowest_complexes_found": [{"what": "the reactants' complex", "enthalpy_over_the_free_reactants_at_298_K_kJ_mol": {"ωB97M-V": -122.4, "PW6B95-D3(BJ)": -121.5, "PBE0-D3(BJ)": -128.2, "r²SCAN-D4": -130.3, "range": "8.8 kJ/mol, 7% of their mean size", "signs": "agree"}, "entropy_at_298_K_J_mol_K": -138.5, "parting": ["Mo–O 1.70 Å, order 1.84"], "forming": ["C–O 3.12 Å, order 0.00"], "other_bonds_between_the_two": ["Mo–C 2.26 Å, order 0.26"], "charge_on_the_first_reactants_atoms_e": -0.29}]}, {"whole_spin": "triplet", "tries": 336, "path": "The lowest found. A lower one may exist.", "stages": [{"saddle_between": "the reactants' complex and the products' complex, by descents in DFT", "imaginary_mode_cm-1": "377i", "enthalpy_over_the_free_reactants_at_298_K_kJ_mol": {"ωB97M-V": 143.7, "PW6B95-D3(BJ)": 143.7, "PBE0-D3(BJ)": 132.8, "r²SCAN-D4": 138.7, "CCSD(T)": 167.3, "range": "34.5 kJ/mol, 24% of their mean size", "signs": "agree"}, "of_which_zero_point_kJ_mol": 1.0, "entropy_at_298_K_J_mol_K": -116.5, "parting": ["Mo–O 2.00 Å, order 0.71"], "forming": ["C–O 1.95 Å, order 0.23"], "other_bonds_between_the_two": ["Mo–C 2.32 Å, order 0.31"], "charge_on_the_first_reactants_atoms_e": -0.18, "spin_on_them": 1.8, "structure_Å": "Mo 0.00 0.00 0.00; O -1.57 -0.26 0.55; O 0.26 1.51 -0.69; O 0.74 -1.52 -1.07; C 1.79 -1.37 0.56; O 2.65 -2.07 0.77"}]}], "rates": {"whole_spin": "singlet", "°C": [100, 200, 300, 400], "log10_rate_constant_cm3_per_molecule_and_s": {"ωB97M-V": [-12.2, -11.5, -11.0, -10.8], "PW6B95-D3(BJ)": [-11.1, -10.6, -10.3, -10.2], "PBE0-D3(BJ)": [-9.4, -9.4, -9.4, -9.4], "r²SCAN-D4": [-11.8, -11.2, -10.8, -10.5], "CCSD(T)": [-16.5, -14.9, -13.8, -13.1], "range": [7.1, 5.5, 4.4, 3.7]}, "ωB97M-V_log10_chance_per_collision": [-2.8, -2.2, -1.8, -1.6], "ωB97M-V_limited_at_300_°C_by": "the products' parting, so this is only a ceiling, and the need to line up can make the real rate far lower", "ωB97M-V_tunnelling_factor_at_the_highest_saddle": [1.0, 1.0, 1.0, 1.0]}, "doubts": ["Some of these results are doubtful; see the notes after them."], "notes_on_the_results": {"doubts": ["In DFT the singlet path stops at an intermediate, and the rest of the way wasn't followed, so a higher saddle may have been missed.", "The rate is the singlet path's, which the products in their lowest spins can reach only by a change of spin. That crossing wasn't calculated, and can make it far slower, unless they can first form in that spin at little cost.", "Its highest saddle lies below the free reactants in electronic energy, where transition-state theory overstates the rate. No barrier was sought on the way into the complex before it.", "At 100 °C and 1 bar a complex's free energy in ωB97M-V is 70 kJ/mol under both the free reactants' and the products'. So once collisions have cooled it the pair can be held there, and the products may come far more slowly than this rate, which counts only free reactants."]}, "run_times": ["search over shapes, conformers and spins, with the learned potential OrbMol-v2, 4 runs (2 to 4 atoms): 9 to 19 s each on 4 vCPUs (AMD EPYC, Intel Xeon).", "ωB97X-D3(BJ) relaxations and vibrations, and single points in four functionals, in PySCF, 3 runs (2 to 4 atoms): 20 to 76 s each on 4 vCPUs (AMD EPYC).", "ωB97X-D3(BJ) relaxations and vibrations, and single points in four functionals, in PySCF (3 atoms): 161 s on 16 vCPUs (AMD EPYC).", "search for a reaction's path, with the learned potential OrbMol-v2, 3 runs (6 atoms): 127 to 282 s each on 16 vCPUs (AMD EPYC, Intel Xeon).", "ωB97X-D3(BJ) saddle search and vibrations, and single points in four functionals, in PySCF, 2 runs (6 atoms): 392 to 834 s each on 8 vCPUs (Intel Xeon).", "ωB97X-D3(BJ) relaxation of a complex, its vibrations, and single points in four functionals, in PySCF (6 atoms): 203 s on 8 vCPUs (Intel Xeon).", "CCSD(T) in a triple-zeta basis, and MP2 in that and a quadruple-zeta one, in PySCF (6 atoms): 598 s on 8 vCPUs (AMD EPYC).", "CCSD(T) in a triple-zeta basis, and MP2 in that and a quadruple-zeta one, in PySCF (6 atoms): 2,922 s on 16 vCPUs (AMD EPYC).", "CCSD(T) in a triple-zeta basis, and MP2 in that and a quadruple-zeta one, in PySCF, 4 runs (2 to 4 atoms): 6 to 171 s each on 4 vCPUs (AMD EPYC)."]}